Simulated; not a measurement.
{"subject": "Segregation of Cl to the Σ3 (112)[1-10] symmetric tilt boundary of Ir (fcc)", "series": ["Guests at the Σ3 (112)[1-10] symmetric tilt boundary of Ir (fcc), in which the guest changes", "Cl at the grain boundaries of Ir (fcc), in which the boundary changes", "Cl at the Σ3 (112)[1-10] symmetric tilt boundary of fcc metals, in which the host changes"], "method": "Plane-wave PAW r²SCAN, at a cutoff of 570 eV, with no spin–orbit coupling, zero-point energy or entropy. The periodic cell has 128 sites and one guest for every 0.72 nm² of the boundary, 8.6 Å from its images. Its size is fixed, and its second boundary, whose atoms are held, is 12.8 Å away. The learned potential PET-MAD proposed forms at the boundary from 53 starts. r²SCAN relaxed 6 of those forms, mostly the likeliest to be lowest. The perfect crystal, in a cell of 108 sites, was searched likewise. The starts had the guest both on sites and in holes, and an atom that it replaces goes to the perfect crystal. A guest beside a vacancy wasn't tried, and a large one may lie lower there. Relaxations ran to 0.015 eV/Å, looser than the program's default, on 5 k-points with a Gaussian smearing of 0.25 eV. Each energy is a single point on 31 k-points, at a smearing of 0.15 eV, with a search for lower electronic states, extrapolated to no smearing. In those the program solves a few k-points and interpolates to the rest, which isn't its default, and the search's trials take a coarser mesh. The other cells' meshes are about as dense. The other methods are such single points on r²SCAN's lowest structures, scaled to their own volume of Ir: PBEsol (390 eV, lengths × 0.9959) and RPBE (390 eV, lengths × 1.011). Neighbours are an element's atoms up to 1.25 times as far as its nearest. A segregation energy is a form's energy less that of the guest's lowest form in the perfect crystal, so a negative one means that the boundary binds it. Whether the guest would dissolve or precipitate isn't tested.", "known_errors": "In our tests on 14 cases in metals, twice the area moved the lowest segregation energy by 0.04 eV on average (6% of the mean size, and at most 0.20 eV), and the change in the work of separation by 0.05 eV on average (5% of the mean size, and at most 0.39 eV). Harder searches on other potentials found a form over 0.05 eV lower, in the bulk or at the boundary, in none of 40 random cases, and on the faces in 1 of 40.", "lab_check": "This sort missed its lab check, of segregation energies in metals. Differences between guests' enthalpies in one metal were off by 0.43 eV, or 139% of their measured size. The median of three of our higher-energy boundaries stood for a polycrystal. Ours is the lowest site's energy at 0 K, while a measurement is made hot, and averages over many sites.", "clean_boundary": {"method": "r²SCAN", "crystal": "fcc", "sigma": 3, "disorientation_deg": 60.0, "energy_J_m2": 0.97, "excess_volume_A": 0.23, "work_of_separation_J_m2": 4.98, "roomiest_hole_radius_A": 2.07, "roomiest_hole_radius_in_the_bulk_A": 1.92, "repeat_in_coincidence_cells": 1, "found_by": "A search of 2,336 trials on interatomic potentials, ranked by the learned PET-MAD, varied the grains' slide, the boundary's number of atoms and its repeat, at the crystal's composition. r²SCAN relaxed the lowest candidates, and this is the lowest of those that ended soundly, or the simplest that ties with it."}, "in_the_perfect_crystal": [{"form": "in place of Ir", "r²SCAN": {"site_without_the_guest": {"neighbours": "12 Ir at a mean 2.72 Å", "Voronoi_volume_A3": 14.2}, "guest_off_that_site_A": 0.6, "guest_to_neighbours_A": {"Ir": [2.34, 2.34, 2.34, 2.84, 2.84, 2.84, 2.84, 2.84, 2.84]}, "guest_Voronoi_volume_A3": 14.7, "largest_move_of_the_host_A": 0.09, "guest_Bader_charge_e": -0.31}}], "at_the_boundary": [{"form": "in place of Ir, 1.4 Å from the plane (the roomiest site)", "such_places_per_nm2": 11.05, "r²SCAN": {"site_without_the_guest": {"neighbours": "11 Ir at a mean 2.73 Å", "Voronoi_volume_A3": 15.3}, "guest_off_that_site_A": 0.72, "guest_to_neighbours_A": {"Ir": [2.32, 2.34, 2.54, 2.73, 2.86]}, "guest_Voronoi_volume_A3": 16.2, "largest_move_of_the_host_A": 0.11, "guest_Bader_charge_e": -0.31, "segregation_energy_eV": -1.72}}, {"form": "in place of Ir, 0.4 Å from the plane", "such_places_per_nm2": 11.05, "r²SCAN": {"site_without_the_guest": {"neighbours": "10 Ir at a mean 2.69 Å", "Voronoi_volume_A3": 15.2}, "guest_off_that_site_A": 0.63, "guest_to_neighbours_A": {"Ir": [2.33, 2.33, 2.35, 2.88, 2.88, 2.92, 2.92]}, "guest_Voronoi_volume_A3": 16.1, "largest_move_of_the_host_A": 0.14, "guest_Bader_charge_e": -0.32, "segregation_energy_eV": -1.4}}, {"form": "in place of Ir, 1.1 Å from the plane", "such_places_per_nm2": 11.05, "r²SCAN": {"site_without_the_guest": {"neighbours": "11 Ir at a mean 2.68 Å", "Voronoi_volume_A3": 14.3}, "guest_off_that_site_A": 0.7, "guest_to_neighbours_A": {"Ir": [2.27, 2.27, 2.38, 2.38]}, "guest_Voronoi_volume_A3": 15.0, "largest_move_of_the_host_A": 0.14, "guest_Bader_charge_e": -0.34, "segregation_energy_eV": -0.86}}, {"form": "in place of Ir, 3.7 Å from the plane", "such_places_per_nm2": 11.05, "r²SCAN": {"site_without_the_guest": {"neighbours": "12 Ir at a mean 2.72 Å", "Voronoi_volume_A3": 14.2}, "guest_off_that_site_A": 0.58, "guest_to_neighbours_A": {"Ir": [2.34, 2.34, 2.36, 2.79, 2.81, 2.83, 2.85, 2.87]}, "guest_Voronoi_volume_A3": 14.8, "largest_move_of_the_host_A": 0.11, "guest_Bader_charge_e": -0.33, "segregation_energy_eV": -0.29}}, {"form": "in place of Ir, 2.3 Å from the plane (the tightest site)", "such_places_per_nm2": 11.05, "r²SCAN": {"site_without_the_guest": {"neighbours": "12 Ir at a mean 2.71 Å", "Voronoi_volume_A3": 14.1}, "guest_off_that_site_A": 0.69, "guest_to_neighbours_A": {"Ir": [2.31, 2.31, 2.36, 2.37, 2.79, 2.88, 2.88, 2.89]}, "guest_Voronoi_volume_A3": 14.5, "largest_move_of_the_host_A": 0.09, "guest_Bader_charge_e": -0.33, "segregation_energy_eV": -0.25}}], "lowest_form": {"segregation_energy_eV": {"r²SCAN": -1.72, "PBEsol": -1.61, "RPBE": -1.57}, "agreement": "The methods agree on the sign. In r²SCAN, PBEsol and RPBE the boundary binds the guest. They span 0.15 eV, or 9% of the largest."}, "cohesion": {"method": "The cell is parted at the weakest cut that was found for the clean boundary (others may be as weak) by 13 Å of vacuum, with a dipole correction, and relaxed. The change in the work of separation is the guest's energy on the faces less that in its lowest form at the boundary (Rice and Wang's measure), so a positive one strengthens it and a negative one embrittles it. This is ideal brittle parting, with no plasticity, and it matters only as far as the guest gathers there. r²SCAN relaxed 2 of the potential's forms on the faces.", "lab_check": "This sort passed its lab check, of the sign of a guest's effect on cohesion in metals. Most of those measurements are loose, and the size of the change is unchecked.", "with_the_guest_in_its_lowest_form_on_or_just_under_either_face": {"form": "added, 1.9 Å beyond the outermost plane of a face", "r²SCAN": {"guest_to_neighbours_A": {"Ir": [2.37, 2.37]}, "largest_move_of_the_host_A": 0.07, "guest_Bader_charge_e": -0.39, "change_in_work_function_eV": 0.08, "segregation_energy_eV": -7.06}, "change_in_work_of_separation_eV_per_guest": {"r²SCAN": -5.34, "PBEsol": -5.16, "RPBE": -5.17}, "at_this_coverage": {"r²SCAN": {"J_m2": -1.18, "percent_of_the_clean_work": -23.7}}, "agreement": "The methods agree on the sign. In r²SCAN, PBEsol and RPBE it lowers the work of separation of the boundary. They span 0.18 eV, or 3% of the largest."}, "with_the_guest_left_where_that_cut_finds_it": {"form": "1.9 Å beyond the outermost plane of a face, with one Ir site left empty on the other face", "r²SCAN": {"site_without_the_guest": {"neighbours": "10 Ir at a mean 2.72 Å"}, "guest_to_neighbours_A": {"Ir": [2.37, 2.37]}, "largest_move_of_the_host_A": 0.07, "guest_Bader_charge_e": -0.39, "change_in_work_function_eV": 0.08, "segregation_energy_eV": -5.38}, "change_in_work_of_separation_eV_per_guest": {"r²SCAN": -3.67, "PBEsol": -3.24, "RPBE": -3.61}, "at_this_coverage": {"r²SCAN": {"J_m2": -0.81, "percent_of_the_clean_work": -16.3}}, "agreement": "The methods agree on the sign. In r²SCAN, PBEsol and RPBE it lowers the work of this parting, which isn't the easiest. They span 0.43 eV, or 12% of the largest."}}, "structure": {"about": "The lowest form at the boundary, relaxed in r²SCAN, in Å, from the guest outwards. The boundary is normal to z.", "cell": [[5.438, 6.66, 0.0], [-5.438, 6.66, 0.0], [0.0, 0.0, 25.569]], "atoms": "Cl 0.00 0.00 0.00; Ir -0.23 2.16 0.82; Ir -0.23 -1.31 1.93; Ir 2.45 -0.15 -0.63; Ir 1.14 -2.48 -0.02; Ir 1.15 2.11 -1.55; Ir -1.62 -2.43 -0.03; Ir -1.63 2.06 -1.53; Ir -2.98 -0.16 -0.68; Ir 1.14 0.93 2.76; Ir 1.12 -0.19 -3.07; Ir -1.59 0.92 2.74; Ir -0.24 -2.39 -2.35; Ir 2.49 2.11 0.82; Ir 2.49 -1.28 1.90; Ir -1.60 -0.18 -3.05; Ir -2.95 2.07 0.80; Ir -2.95 -1.25 1.88; Ir 2.45 -2.38 -2.35; Ir -0.24 2.02 -3.86; Ir 1.12 4.28 -0.04; Ir -2.94 -2.37 -2.35; Ir -1.60 4.26 -0.03; Ir 1.13 -1.32 4.22; Ir -0.24 3.15 3.37; Ir -0.24 -4.58 0.80; Ir -1.60 -1.32 4.21; Ir 3.84 0.91 2.73; Ir -0.25 4.27 -2.36; Ir -0.23 -3.52 3.38; Ir 3.82 -0.18 -3.06; Ir 1.11 -4.64 -1.51; Ir 2.48 2.04 -3.87; Ir -1.60 -4.62 -1.51; Ir -0.24 0.91 5.06; Ir -4.31 0.91 2.73; Ir 5.16 -0.17 -0.67; Ir 2.48 3.15 3.37; Ir -2.96 2.03 -3.87; Ir -4.32 -0.18 -3.06; Ir 1.11 -2.41 -4.69; Ir -0.24 -0.18 -5.39; Ir 2.49 -3.52 3.37; Ir -1.59 -2.41 -4.69; Ir 2.49 0.91 5.06; Ir -0.24 5.40 1.90; Ir 3.84 -1.31 4.21; Ir -2.95 0.91 5.06; Ir 2.49 -0.18 -5.42; Ir -0.24 -4.64 -3.87; Ir -4.31 -1.31 4.20; Ir -2.97 -0.18 -5.41; Ir 1.12 4.25 -4.69; Ir -1.60 4.25 -4.69; Ir 1.12 2.03 -6.22; Ir 1.12 3.13 5.76; Ir -0.24 -1.31 6.58; Ir -1.60 2.03 -6.22; Ir -1.59 3.13 5.76; Ir 1.12 -3.53 5.76; Ir -1.59 -3.53 5.76; Ir 2.48 -1.32 6.58; Ir -2.95 -1.32 6.57; Ir -0.24 -2.42 -7.04; Ir 5.19 -0.17 -5.40; Ir 1.13 0.90 7.40; Ir -1.60 0.90 7.39; Ir -0.23 -5.75 5.05; Ir 1.12 -0.20 -7.74; Ir 1.12 -4.63 -6.22; Ir 2.48 -2.42 -7.04; Ir -1.60 -0.20 -7.74; Ir -1.60 -4.63 -6.22; Ir -2.96 -2.42 -7.04; Ir -0.24 4.24 -7.04; Ir 3.84 0.90 7.39; Ir -0.24 5.34 6.58; Ir -4.31 0.90 7.39; Ir 3.83 -0.20 -7.73; Ir -0.23 3.13 8.11; Ir -0.24 2.02 -8.59; Ir -0.24 -3.53 8.11; Ir -4.32 -0.20 -7.73; Ir 2.48 3.14 8.11; Ir 1.12 -1.31 8.93; Ir -1.60 -1.31 8.93; Ir 2.48 2.02 -8.59; Ir 2.48 -3.52 8.11; Ir -2.95 2.02 -8.59; Ir -0.24 -4.64 -8.60; Ir -0.24 0.90 9.75; Ir 1.12 -2.44 -9.43; Ir 3.84 -1.31 8.93; Ir -1.60 -2.44 -9.43; Ir -4.31 -1.31 8.93; Ir -0.24 -0.21 -10.06; Ir 2.48 0.90 9.75; Ir -2.95 0.90 9.75; Ir 2.48 -0.21 -10.06; Ir 1.12 4.22 -9.42; Ir -1.60 4.22 -9.42; Ir -2.96 -0.21 -10.06; Ir 1.12 3.12 10.44; Ir -1.60 3.12 10.44; Ir 1.12 -3.54 10.44; Ir 1.12 1.96 -10.89; Ir -1.60 -3.54 10.44; Ir -1.60 1.96 -10.89; Ir -0.23 -5.76 9.75; Ir 5.20 -0.21 -10.06; Ir -0.24 -1.31 11.30; Ir 2.48 -1.31 11.30; Ir -2.96 -1.31 11.30; Ir 1.12 -4.70 -10.89; Ir -1.60 -4.70 -10.89; Ir 1.12 -1.37 -11.97; Ir -1.60 -1.37 -11.97; Ir 1.12 0.89 12.13; Ir -1.60 0.89 12.13; Ir -0.24 5.35 11.30; Ir 3.84 -1.37 -11.97; Ir 3.84 0.89 12.13; Ir -4.32 -1.37 -11.97; Ir -4.32 0.89 12.13; Ir -0.24 3.12 12.76; Ir -0.24 -3.54 12.76; Ir 2.48 3.12 12.76; Ir 2.48 -3.54 12.76"}, "run_times": ["relaxations with the learned potential PET-MAD, which propose the guest's sites, 3 runs (108 to 128 atoms): 163 to 270 s each on 16 vCPUs (AMD EPYC, Intel Xeon).", "r²SCAN relaxation, 3 runs (108 to 109 atoms): 135 to 346 s each on 8 vCPUs (AMD EPYC).", "r²SCAN single point, with a search for lower electronic states, in the DFT code, 6 runs (108 to 128 atoms): 302 to 1,856 s each on 16 vCPUs (AMD EPYC, Intel Xeon).", "r²SCAN single point, with a search for lower electronic states, in the DFT code (108 atoms): 48 s on one H100.", "PBEsol stresses of the perfect crystal, for its lattice, in the DFT code (1 atoms): 5 s on 16 vCPUs (AMD EPYC).", "PBEsol single point, with a search for lower electronic states, in the DFT code, 7 runs (108 to 129 atoms): 19 to 30 s each on one H200.", "RPBE stresses of the perfect crystal, for its lattice, in the DFT code (1 atoms): 5 s on 16 vCPUs (AMD EPYC).", "RPBE single point, with a search for lower electronic states, in the DFT code (108 atoms): 19 s on one H100.", "RPBE single point, with a search for lower electronic states, in the DFT code, 6 runs (108 to 129 atoms): 21 to 31 s each on one H200.", "r²SCAN relaxation, 8 runs (128 to 129 atoms): 13 to 20 s each on one H200.", "r²SCAN relaxation, 5 runs (128 to 129 atoms): 221 to 515 s each on 16 vCPUs (AMD EPYC, Intel Xeon).", "r²SCAN single point, with a search for lower electronic states, in the DFT code, 4 runs (128 to 129 atoms): 47 to 83 s each on one H200."]}